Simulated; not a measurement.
{"material": "P-1 Bi₄O₇(010) on R-3m RbDyS₂(0001)", "family": "junctions of semiconductors and insulators", "design": {"substrate": "RbDyS2", "film": "Bi4O7", "fit": 1}, "method": "One abrupt interface between two stoichiometric slabs in vacuum, at 0 K, with the film strained to the substrate. Indices are on the axes of each space group's standard setting. Each crystal was relaxed beforehand in r²SCAN+rVV10 in VASP. The learned potential PET-MAD ranked its faces and endings, and with D3 chose the arrangement, and but for magnetic metals and some other magnets set the film's thinning and inner displacements and each slab's far face, which DFT holds as they are. r²SCAN+rVV10 in our DFT code (PAW, 480 eV, dipole correction) relaxed up to 6 Å on each side of the interface, and the same atoms of each slab alone, for up to three pairs of endings. The values are those of the pair with the highest work of separation less the cost of its two cuts, which is the potential's less what the bare slabs gain in DFT. Band edges are those of the unstrained bulk crystals in HSE06, plus any spin–orbit shift from r²SCAN in VASP, lined up by the atoms' potentials in each slab's middle, and followed to the interface along any field there.", "check_against_measurements": {"summary": "The valence offsets were compared with published measurements on 103 pairs, whatever face was measured, and the conduction offsets on 40, many of them derived from measured gaps. They were 0.91 and 0.93 eV off (root mean square). Half of the valence offsets were within 0.38 eV, but 19 missed by over 1 eV, and the worst by 3.9 eV. Sorted afterwards, those with a face that is said to be made neutral by a partly filled plane, or with a warning of a field, did no better than predicting no change, and those with a gap of over 6 eV were about 1.2 eV off. The work and the dipole are unchecked. About a fifth of the library was added after this comparison: most of its magnets, ordered alloys and semimetals, every crystal of over 24 atoms, and those with Pr, Nd or a noble gas.", "properties": {"valence offset": {"bar": "missed, with a mean error in a change of 0.92 eV, against a bar of 0.35 and 1.76 for predicting no change", "least_change_taken_as_resolved": "0.95 eV"}, "conduction offset": {"bar": "missed, with a mean error in a change of 0.70 eV, against a bar of 0.35 and 1.42 for predicting no change", "least_change_taken_as_resolved": "0.95 eV"}}}, "known_limit": "Where our DFT code holds a lanthanide's 4f shell in the core, it uses pslibrary's PAW files with an added f projector. That projector was set by agreement with VASP, so a repeat in VASP isn't wholly independent.", "warnings": ["The 4f electrons of Dy are held in the core, as for a trivalent atom, by pslibrary's PAW files with an added f projector that was set by agreement with VASP.", "Nothing tests how far the two crystals would react in time, or whether this interface could be grown. Other faces, endings or oxygen contents can give very different values."], "caution": "Some of these results are doubtful; see the notes after them.", "substrate": {"formula": "RbDyS2", "space_group": "R-3m", "lattice_lengths_A": [4.041, 4.041, 22.827], "face": "(0001)", "cells_in_the_ending": 2, "outer_planes_before_relaxing": "Rb, S₂ at 2.3 Å", "on_the_relaxed_bare_face": "each element's outermost atom lies at a depth of 0.0 Å for Rb, 2.0 Å for S and 3.5 Å for Dy", "hse06_gap_eV": 3.14, "r2scan_rvv10_gap_without_spin_orbit_coupling_eV": 2.6, "spin_orbit_coupling_included": true, "bare_ionisation_energy_eV": 2.13, "bare_electron_affinity_eV": -1.01}, "film": {"formula": "Bi4O7", "space_group": "P-1", "lattice_lengths_A": [6.724, 6.945, 7.801], "face": "(010)", "cells_in_the_ending": 1, "outer_planes_before_relaxing": "Bi₂, O₂ at 1.0 Å, O₂ at 1.3 Å, O₃ at 2.9 Å (the cut goes through a plane of Bi₄, and leaves it partly filled, with Bi₂)", "on_the_relaxed_bare_face": "each element's outermost atom lies at a depth of 0.0 Å for Bi and 0.8 Å for O", "note": "The lattice lengths are the unstrained crystal's, and the bare levels the strained film's.", "hse06_gap_eV": 2.09, "r2scan_rvv10_gap_without_spin_orbit_coupling_eV": 1.45, "spin_orbit_coupling_included": true, "bare_ionisation_energy_eV": 5.0, "bare_electron_affinity_eV": 2.91}, "fit": "1 cell of Bi₄O₇(010) on 4 of RbDyS₂(0001), with [100] along [1-100], in 56.6 Å² and 136 atoms; the film is strained by +4.9% and +2.9% in the plane and −2.2% along its normal", "values": {"valence_offset_eV": -0.35, "conduction_offset_eV": -1.4, "work_of_separation_J_per_m2": 1.4, "shortest_distance_across_A": 2.75, "interface_dipole_eV": 2.52, "alignment": "staggered (type II), with the lower conduction edge in Bi₄O₇ and the higher valence edge in RbDyS₂"}, "standard_errors": {}, "definitions": {"valence_offset_eV": "The film's valence edge less the substrate's.", "conduction_offset_eV": "The film's conduction edge less the substrate's.", "work_of_separation_J_per_m2": "The energy to part the interface into two relaxed slabs, with the film still strained.", "shortest_distance_across_A": "The shortest distance between an atom of the substrate and one of the film.", "interface_dipole_eV": "How far joining raises the film's levels against the substrate's, from where a common vacuum level puts them."}, "search": ["the learned potential PET-MAD, with D3's dispersion, relaxed 32 placings of 2 pairs of endings, and has a work of separation of 1.44 J/m² for this one", "RbDyS₂(0001) is made neutral by a partly filled outer plane, and ends, before relaxing and in 2 cells of its face, in Rb, S₂ at 2.3 Å", "Bi₄O₇ ends, before relaxing and in one cell of its face, in Bi₂, O₂ at 1.0 Å, O₂ at 1.3 Å, O₃ at 2.9 Å (the cut goes through a plane of Bi₄, and leaves it partly filled, with Bi₂)", "the potential has no spin, and was given Y in place of Dy"], "other_endings": ["in the same DFT with Bi₄O₇ ending in another arrangement of the same planes, which ranks 1.14 J/m² behind: valence offset −1.29 eV, conduction offset −2.33 eV, dipole +1.55 eV and work of separation 0.27 J/m², with a bare ionisation energy of 4.97 eV for Bi₄O₇ and O–Rb nearest across (its joined cell's furthest atom, of Bi, moved 0.85 Å; less sure, for next to no gap in the joined cell)"], "bonding": "shortest distance across 2.75 Å (O–Rb, the film's atom first); contacts within 1.17 times their covalent radii and 0.7 Å of both atoms' shortest: O–Rb 14.1 per nm² at 2.75–3.01 Å", "structure": {"cell_A": [[-6.062, -3.5, 0.0], [4.041, -7.0, 0.0], [0.0, 0.0, 61.44]], "symbols": "Rb S S Dy Dy S S Rb Rb S S Dy Dy S S Rb Rb S S Dy Dy S S Rb Rb S S Dy Dy S S Rb Rb S S Dy Dy S S Rb Rb S S Dy Dy S S Rb Bi Bi O O O O O O O Bi Bi Bi Bi O O O O O O O Bi Bi Bi Bi O O O O O O O Bi Bi Bi Bi O O O O O O O Bi Bi Bi Bi O O O O O O O Bi Bi Bi Bi O O O O O O O Bi Bi Bi Bi O O O O O O O Bi Bi Bi Bi O O O O O O O Bi Bi", "substrate_atoms": 48, "positions_from_the_learned_potential_A": [[-2.05, -3.51, 6.86], [-4.04, -4.66, 8.94], [2.01, -8.17, 8.91], [0.01, -2.33, 10.37], [-0.02, -9.34, 10.41], [-2.01, -3.49, 11.88], [4.02, -7.01, 11.88], [-2.02, -1.17, 14.19], [-4.04, -4.67, 14.19], [-4.04, -2.33, 16.52], [-0.0, -2.33, 16.52], [-0.0, -0.0, 18.0], [-2.02, -3.5, 18.0], [-2.02, -1.17, 19.47], [-4.04, -4.67, 19.47], [-0.0, -2.33, 21.8], [-4.04, -2.33, 21.8], [-2.01, -3.48, 24.09], [4.02, -7.01, 24.08], [-4.05, -4.67, 25.56], [-2.03, -1.17, 25.62], [0.02, -2.33, 27.08], [-0.03, -9.35, 26.99], [-2.2, -3.61, 29.34], [-0.03, -7.01, 6.86], [-2.02, -8.16, 8.94], [-0.01, -4.67, 8.91], [2.03, -5.83, 10.37], [-2.04, -5.84, 10.41], [0.01, -6.99, 11.88], [2.0, -3.51, 11.88], [-0.0, -4.67, 14.19], [-2.02, -8.17, 14.19], [-2.02, -5.83, 16.52], [2.02, -5.83, 16.52], [2.02, -3.5, 18.0], [-0.0, -7.0, 18.0], [0.0, -4.67, 19.47], [-2.02, -8.17, 19.47], [2.02, -5.83, 21.8], [-2.02, -5.83, 21.8], [0.02, -7.0, 24.09], [2.0, -3.51, 24.07], [-2.02, -8.17, 25.56], [-0.0, -4.67, 25.58], [2.03, -5.81, 27.08], [-2.03, -5.84, 26.97], [-0.15, -7.1, 29.37], [0.77, -6.85, 54.58], [-1.35, -3.37, 54.09], [2.36, -5.95, 53.84], [0.35, -2.37, 53.74], [-0.7, -5.65, 53.56], [1.09, -8.7, 53.52], [-1.7, -3.62, 51.99], [-4.7, -3.4, 51.87], [-3.04, -6.32, 51.77], [2.92, -5.67, 51.68], [-3.16, -2.08, 51.38], [-1.11, -5.66, 51.42], [0.99, -2.01, 51.63], [0.85, -5.01, 51.11], [2.5, -7.79, 51.08], [-0.66, -7.69, 50.99], [-3.17, -2.52, 49.35], [-1.5, -5.36, 49.41], [-2.76, -9.17, 49.36], [-4.95, -5.16, 49.12], [1.1, -4.31, 48.43], [-1.21, -7.97, 48.46], [-0.79, -0.72, 48.23], [-3.1, -4.39, 48.24], [-3.11, -7.05, 47.56], [-1.24, -10.01, 47.35], [-0.46, -3.29, 47.24], [1.21, -6.11, 47.23], [-1.33, -0.98, 45.74], [-0.46, -7.87, 45.63], [-2.84, -3.66, 45.51], [-2.85, -6.61, 45.23], [1.17, -6.54, 45.18], [-0.85, -3.04, 45.19], [-4.91, -2.97, 45.14], [1.14, -2.41, 44.86], [2.81, -5.2, 44.72], [-0.36, -5.09, 44.62], [1.13, -6.97, 43.13], [-1.25, -2.79, 43.14], [-2.48, -6.56, 43.02], [-0.61, -9.54, 42.81], [-4.67, -5.19, 42.12], [-0.92, -5.35, 42.15], [-2.51, -8.6, 41.92], [-2.8, -1.77, 41.93], [-2.82, -4.42, 41.25], [-0.95, -7.39, 41.04], [-0.17, -0.67, 40.93], [1.51, -3.48, 40.92], [3.01, -5.36, 39.43], [-0.16, -5.25, 39.32], [1.5, -8.04, 39.2], [-2.55, -3.99, 38.92], [1.47, -3.91, 38.87], [-0.55, -0.42, 38.88], [-0.58, -7.34, 38.83], [-4.62, -3.29, 38.55], [-2.96, -6.08, 38.41], [-0.06, -2.47, 38.31], [1.43, -4.35, 36.82], [3.09, -7.17, 36.83], [-2.19, -3.93, 36.71], [-0.31, -6.91, 36.5], [-4.37, -2.57, 35.81], [-0.62, -2.73, 35.83], [-2.21, -5.98, 35.61], [1.54, -6.15, 35.62], [-2.53, -1.79, 34.91], [-0.66, -4.77, 34.72], [-1.87, -8.55, 34.6], [-4.27, -4.41, 34.65], [-2.76, -6.25, 33.0], [0.13, -2.63, 32.97], [1.8, -5.44, 32.94], [-2.32, -1.39, 32.54], [-4.3, -4.84, 32.61], [-2.29, -8.29, 32.58], [-0.23, -4.74, 32.44], [-0.32, -7.64, 32.2], [-2.74, -3.48, 32.14], [-1.73, -10.33, 32.02], [-4.48, -5.2, 30.49], [-2.68, -8.29, 30.46], [-1.79, -1.08, 30.34], [0.27, -4.49, 30.24], [-0.09, -0.09, 29.85], [1.84, -3.61, 29.32]], "relaxed_positions_A": [[-2.05, -3.51, 6.86], [-4.04, -4.66, 8.94], [2.01, -8.17, 8.91], [0.01, -2.33, 10.37], [-0.02, -9.34, 10.41], [-2.01, -3.49, 11.88], [4.02, -7.01, 11.88], [-2.02, -1.17, 14.19], [-4.04, -4.67, 14.19], [-4.04, -2.33, 16.52], [0.0, -2.33, 16.52], [0.0, 0.0, 18.0], [-2.02, -3.5, 18.0], [-2.02, -1.17, 19.47], [-4.04, -4.67, 19.47], [0.0, -2.33, 21.8], [-4.04, -2.33, 21.8], [-2.0, -3.48, 24.14], [4.01, -7.02, 24.13], [-4.04, -4.66, 25.58], [-2.03, -1.17, 25.65], [0.04, -2.32, 27.14], [-0.03, -9.35, 27.02], [-2.2, -3.62, 29.33], [-0.03, -7.01, 6.86], [-2.02, -8.16, 8.94], [-0.01, -4.67, 8.91], [2.03, -5.83, 10.37], [-2.04, -5.84, 10.41], [0.01, -6.99, 11.88], [2.0, -3.51, 11.88], [0.0, -4.67, 14.19], [-2.02, -8.17, 14.19], [-2.02, -5.83, 16.52], [2.02, -5.83, 16.52], [2.02, -3.5, 18.0], [0.0, -7.0, 18.0], [0.0, -4.67, 19.47], [-2.02, -8.17, 19.47], [2.02, -5.83, 21.8], [-2.02, -5.83, 21.8], [0.03, -6.99, 24.14], [2.0, -3.51, 24.12], [-2.02, -8.17, 25.59], [-0.0, -4.67, 25.61], [2.05, -5.81, 27.15], [-2.04, -5.85, 26.99], [-0.16, -7.1, 29.36], [0.76, -6.86, 54.53], [-1.36, -3.38, 54.04], [2.35, -5.96, 53.79], [0.34, -2.38, 53.69], [-0.71, -5.66, 53.51], [1.08, -8.71, 53.47], [-1.71, -3.63, 51.94], [-4.71, -3.41, 51.82], [-3.05, -6.33, 51.72], [2.91, -5.68, 51.63], [-3.17, -2.09, 51.33], [-1.12, -5.67, 51.37], [0.98, -2.02, 51.58], [0.84, -5.02, 51.06], [2.49, -7.8, 51.03], [-0.66, -7.7, 50.94], [-3.18, -2.53, 49.3], [-1.51, -5.37, 49.36], [-2.77, -9.18, 49.31], [-4.96, -5.17, 49.07], [1.09, -4.32, 48.38], [-1.22, -7.98, 48.41], [-0.79, -0.73, 48.18], [-3.11, -4.4, 48.19], [-3.12, -7.06, 47.51], [-1.25, -10.02, 47.3], [-0.47, -3.3, 47.19], [1.2, -6.12, 47.18], [-1.34, -0.99, 45.69], [-0.47, -7.88, 45.58], [-2.85, -3.68, 45.47], [-2.86, -6.62, 45.18], [1.16, -6.55, 45.13], [-0.86, -3.05, 45.14], [-4.92, -2.98, 45.09], [1.14, -2.42, 44.81], [2.8, -5.21, 44.68], [-0.37, -5.1, 44.58], [1.12, -6.98, 43.08], [-1.26, -2.8, 43.09], [-2.49, -6.57, 42.97], [-0.62, -9.55, 42.76], [-4.67, -5.2, 42.07], [-0.92, -5.36, 42.1], [-2.52, -8.61, 41.87], [-2.81, -1.78, 41.88], [-2.82, -4.43, 41.2], [-0.95, -7.4, 40.99], [-0.17, -0.68, 40.88], [1.5, -3.49, 40.87], [3.0, -5.37, 39.38], [-0.17, -5.26, 39.27], [1.49, -8.05, 39.15], [-2.56, -4.0, 38.87], [1.46, -3.93, 38.82], [-0.56, -0.43, 38.83], [-0.58, -7.35, 38.78], [-4.63, -3.3, 38.5], [-2.97, -6.09, 38.36], [-0.07, -2.48, 38.26], [1.42, -4.36, 36.77], [3.08, -7.18, 36.78], [-2.19, -3.95, 36.66], [-0.32, -6.92, 36.45], [-4.38, -2.58, 35.76], [-0.63, -2.74, 35.79], [-2.22, -5.99, 35.56], [1.53, -6.16, 35.57], [-2.53, -1.8, 34.9], [-0.66, -4.79, 34.69], [-1.89, -8.57, 34.55], [-4.27, -4.41, 34.6], [-2.75, -6.24, 32.97], [0.15, -2.64, 32.96], [1.8, -5.4, 32.91], [-2.33, -1.39, 32.5], [-4.3, -4.84, 32.57], [-2.29, -8.29, 32.54], [-0.22, -4.73, 32.4], [-0.32, -7.64, 32.19], [-2.76, -3.47, 32.13], [-1.74, -10.34, 32.0], [-4.49, -5.2, 30.48], [-2.68, -8.3, 30.44], [-1.8, -1.08, 30.33], [0.29, -4.48, 30.22], [-0.1, -0.09, 29.81], [1.85, -3.6, 29.25]], "largest_force_eV_per_A": 0.017}, "notes_on_the_results": {"warnings": ["RbDyS₂'s bare levels, and so the dipole, are those of its partly filled plane, and may be far from a real surface's. So may the line-up, where the crystals hardly bond.", "Bi₄O₇'s bare levels, and so the dipole, are those of its partly filled plane, and may be far from a real surface's. So may the line-up, where the crystals hardly bond."]}, "run_times": ["structure search with the learned potential PET-MAD and D3 (136 atoms): 605 s on 16 vCPUs (AMD EPYC).", "r²SCAN+rVV10 potentials and edges of a bulk crystal in our DFT code, 2 runs (4 to 22 atoms): 4 to 9 s each on 16 vCPUs (AMD EPYC).", "HSE06 band edges of a bulk crystal in our DFT code (4 atoms): 16 s on 16 vCPUs (AMD EPYC).", "HSE06 band edges of a bulk crystal in our DFT code (22 atoms): 31 s on 60 vCPUs (AMD EPYC).", "r²SCAN+rVV10 relaxation of a slab in our DFT code, 5 runs (48 to 136 atoms): 33 to 410 s each on 16 vCPUs (AMD EPYC, Intel Xeon).", "r²SCAN+rVV10 single point of a slab in our DFT code, 5 runs (48 to 136 atoms): 38 to 216 s each on 16 vCPUs (AMD EPYC)."]}